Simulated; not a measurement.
{"series": "Pairs of S on a site of O with a defect on a site of Ga in β-Ga2O3, at the charge -1", "what_changes": "the partner", "about": "These values are gathered from the members' own records, and the series may have further members that aren't given here. A pair of members is compared in the methods that have both. The methods disagree on it if two put it in opposite orders, each by more than any stated margin, and it's otherwise too close to tell if one is within that margin. Signs are counted likewise. A percentage is null where the mean size is within the margin. Agreement between methods doesn't show that they're right.", "quantities": [{"quantity": "the relaxation volume with the Fermi level tied to the valence band's edge, in Å³", "methods_and_checks": ["Plane-wave PAW DFT, from supercells' stresses, with each method on its own lattice. Against measurements, and as a share of their mean size, HSE06 missed the volumes of 12 dopants in Si, Ge, GaAs and diamond by 20% on average, the pressure shifts of 16 levels in Si, Ge, GaAs and InP by 19%, and the traceless dipoles of 6 defects in Si and diamond by 26%, with every clear sign right. Most of those levels' shifts are largely the band's own. No other host was checked, and so no oxide or nitride."], "members": [{"member": "Be on a site of Ga", "HSE06": 2.7, "DD-r²SCAN": 3.0, "r²SCAN": 3.2}, {"member": "Fe on a site of Ga", "HSE06": 15.3, "DD-r²SCAN": 15.4, "r²SCAN": 15.4}, {"member": "Mg on a site of Ga", "note": "In the search this pair lay above its separated parts at every Fermi level, so it isn't bound, and would last only while they can't move.", "HSE06": 13.8, "DD-r²SCAN": 13.7, "r²SCAN": 14.0}, {"member": "Zn on a site of Ga", "HSE06": 13.2, "DD-r²SCAN": 13.1, "r²SCAN": 13.3}], "agreement": {"margin": 0.7, "all methods": {"on_each_member's_sign": {"agree": 4, "disagree": 0}, "on_each_pair's_order": {"agree": 5, "disagree": 0, "too_close_to_tell": 1}}, "DD-r²SCAN against HSE06": {"on_each_member's_sign": {"agree": 4, "disagree": 0}, "on_each_pair's_order": {"agree": 5, "disagree": 0, "too_close_to_tell": 1}, "mean_difference": 0.05, "mean_absolute_difference_as_percent_of_the_mean_size": 1.3, "mean_absolute_difference_in_changes_between_members_as_percent_of_their_mean_size": 3.6}, "r²SCAN against HSE06": {"on_each_member's_sign": {"agree": 4, "disagree": 0}, "on_each_pair's_order": {"agree": 5, "disagree": 0, "too_close_to_tell": 1}, "mean_difference": 0.225, "mean_absolute_difference_as_percent_of_the_mean_size": 2.0, "mean_absolute_difference_in_changes_between_members_as_percent_of_their_mean_size": 3.4}}}]}